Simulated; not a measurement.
{"property": "nucleation of a metal on a surface: a small cluster, flat against heaped", "metal": "Rh", "atoms": 3, "substrate": "α-cristobalite SiO₂(101) with 4.9 Si–CH₃ per nm²", "series": ["Rh clusters on α-cristobalite SiO₂(101) with 4.9 Si–CH₃ per nm², by the number of atoms", "Clusters of 3 atoms on α-cristobalite SiO₂(101) with 4.9 Si–CH₃ per nm², by the metal", "Clusters of 3 Rh atoms, by the substrate"], "slab": "The slab was cut from the bulk crystal, with two sheets of tetrahedra. Its lowest layers are held at the bulk's places, and their cut bonds are capped with H. Its top was annealed with the learned potential PET-MAD-S 1.6, and r²SCAN+rVV10 then chose among several forms. Its cell has 128 atoms.", "method": "Plane-wave PAW DFT, with a dipole correction, a 2×2 k-mesh and 0.03 eV of Gaussian smearing, from which the energies are extrapolated to none. r²SCAN+rVV10 (cutoff 570 eV) chose the structures. PBEsol (510 eV) and rev-vdW-DF2 (510 eV) relaxed those again wherever they give a value, with no wider search. All are on r²SCAN+rVV10's lattice. In the DFT code each final energy had a search for lower electronic states with collinear spins, which doesn't try every magnetic order. There is no spin–orbit, zero-point or thermal term, and no vibrations were calculated. The free atom is in each method's lowest state, which needn't be the real atom's.", "search": "The learned potentials PET-MAD-S v1.6.0 and PET-OMat-S v1.0.0 (with D3) and a third one relaxed 390 random, grown and altered starts, and any that split or came within 4.3 Å of its periodic image was dropped. r²SCAN+rVV10 at 450 eV on a 1×1 k-mesh shifted off Γ began to relax 21 of their low structures, and went on with 9, of which 5 had the full settings. A potential also chose some of the relaxations' steps, but every structure here ends on DFT's own forces (at most 0.06 eV/Å, or 0.08 in the other relaxed methods).", "definitions": "A cluster is heaped if an atom sits on top of others, or stands over 1.2 Å above one and clearly further from the slab, so an upright one counts. Any other is called flat, and can be tilted, puckered or even three-dimensional. Either may be a saddle. One under which a bond of the slab has parted counts apart, as reacted. Reactions, alloying and defects weren't searched for. But for their difference, the energies are of the lower of flat and heaped, and a positive binding is a gain.", "known_errors": "This method missed our own marks against measurements. In r²SCAN+rVV10, dimers' binding on metals had a median error of 47% (0.09 eV; always guessing the measured median gives 34%), too strong in 6 of 14, with the right sign in 10 of 11 changes over 0.1 eV. Lone atoms' binding, nearly all on metals, had a median error of 26% (0.53 eV; always guessing the measured median gives 15%), too strong in 21 of 26, with the right sign in 48 of 62 changes over 0.1 eV. Whether the flat cluster of six is the lower gave the observed wetting in 50 of 59 pairs, and wrongly said 'wets' in 9 and 'does not wet' in 0, while guessing that metals alone are wetted gets 50. No nitride, silica or passivated face was among these. A search of twice the effort from another seed, on 25 random pairs of this sort, ended over 0.1 eV lower for 8 of 129 structures and as much higher for 1 (by at most 1.2 eV, or 11% of that one's binding against free atoms). It found 6 forms that the first hadn't, and missed 3. With a denser mesh (and a metal one layer thicker) or a wider sheet, the binding per atom of 12 clusters of four against free atoms moved by at most 0.09 eV (2%). Heaped less flat moved by at most 0.11 eV (10% of its mean size), but for one case whose new search missed the lowest heap, by 2.0 eV.", "doubts": ["Some of these results are doubtful; see the notes after them."], "energies_eV": {"heaped less flat, for the whole cluster (positive if flat is lower)": {"r²SCAN+rVV10": -0.45, "PBEsol": -0.39, "rev-vdW-DF2": -0.53}, "binding per atom, against lone adatoms": {"r²SCAN+rVV10": 0.78, "PBEsol": 0.62, "rev-vdW-DF2": 0.97}, "binding of the last atom, against a lone adatom": {"r²SCAN+rVV10": 1.63, "PBEsol": 1.28, "rev-vdW-DF2": 2.02}, "energy per atom over the bulk metal": {"r²SCAN+rVV10": 3.45, "PBEsol": 3.6, "rev-vdW-DF2": 3.43}, "binding per atom, against free atoms": {"r²SCAN+rVV10": 2.34, "PBEsol": 3.07, "rev-vdW-DF2": 2.68}}, "agreement_on_the_sign": {"heaped less flat, for the whole cluster (positive if flat is lower)": "all 3 methods agree", "binding per atom, against lone adatoms": "all 3 methods agree"}, "reacted_over_the_lowest_intact_in_r²SCAN+rVV10_eV": -0.99, "structures_in_r²SCAN+rVV10": {"surface_cell_ang": [[12.86, 0.0], [-2.05, 12.69]], "flat": {"shape": "planar", "raised_atoms": 0, "distances_between_neighbours_ang": [2.39, 2.41, 2.42], "each_atom's_nearest_in_the_slab_ang": ["H 1.92, O 2.38, C 2.59", "H 1.99, H 2.24, C 2.53", "H 1.87, C 2.46"], "heights_over_the_clean_slab's_highest_atom_but_H_ang": [0.46, 1.01, 1.09], "largest_move_of_a_slab_atom_but_H_ang": 0.16, "bader_charge_e": 0.06, "atoms'_Hirshfeld_moments_muB": [1.0, 1.0, 0.8], "moment_of_the_cell_muB": 3.0, "highest_filled_and_lowest_empty_level_on_the_mesh_from_the_vacuum_eV": [-4.21, -3.38], "binding_within_the_cluster_lifted_off_and_frozen_eV": 5.65, "binding_of_that_frozen_cluster_to_the_slab_eV": 0.91, "distance_to_its_periodic_image_ang": 10.5, "atoms_from_its_middle_ang": ["Rh -1.20 -0.60 -0.39", "Rh 1.14 -0.76 0.16", "Rh 0.06 1.37 0.24"], "nearest_slab_atoms_ang": ["H -1.27 2.22 -0.76", "H -2.08 -2.26 0.03", "H 2.27 0.33 -1.06", "H 3.18 -1.21 -0.64", "H 0.21 3.37 -0.99", "O -0.88 -1.27 -2.65", "C -0.76 3.03 -1.39", "C 3.17 -0.30 -1.28", "C -2.19 -2.95 -0.86", "H 2.32 2.65 -0.79", "Si -2.15 -2.29 -2.59", "H -1.38 -3.68 -0.75", "H 4.04 0.30 -1.00", "H -1.45 3.87 -1.34"]}, "heaped": {"shape": "planar", "raised_atoms": 1, "distances_between_neighbours_ang": [2.36, 2.36, 2.37], "each_atom's_nearest_in_the_slab_ang": ["H 3.34", "H 2.06, H 2.07, C 2.45", "H 2.06, O 2.32, C 2.58"], "heights_over_the_clean_slab's_highest_atom_but_H_ang": [2.71, 1.21, 0.53], "largest_move_of_a_slab_atom_but_H_ang": 0.17, "bader_charge_e": 0.0, "atoms'_Hirshfeld_moments_muB": [1.3, 0.9, 0.8], "moment_of_the_cell_muB": 3.0, "highest_filled_and_lowest_empty_level_on_the_mesh_from_the_vacuum_eV": [-4.17, -3.26], "binding_within_the_cluster_lifted_off_and_frozen_eV": 5.62, "binding_of_that_frozen_cluster_to_the_slab_eV": 1.39, "distance_to_its_periodic_image_ang": 11.0, "atoms_from_its_middle_ang": ["Rh -0.54 0.23 1.23", "Rh 1.26 0.43 -0.28", "Rh -0.72 -0.67 -0.95"], "nearest_slab_atoms_ang": ["H -2.48 -1.71 -0.72", "H 2.17 1.00 -2.04", "H 2.69 -0.62 -1.33", "O -0.98 -0.96 -3.24", "C 2.95 0.21 -2.03", "C -2.42 -2.52 -1.49", "H -1.57 -3.16 -1.25", "H 2.08 3.13 -1.34", "H 3.90 0.65 -1.72", "Si -2.31 -1.93 -3.24", "H -0.95 2.42 -1.27"]}, "reacted": {"shape": "planar", "distances_between_neighbours_ang": [2.37, 2.46, 2.64], "each_atom's_nearest_in_the_slab_ang": ["H 2.08, O 2.33, Si 2.64", "H 1.63, C 2.02", "H 1.82, C 2.01, Si 2.23"], "heights_over_the_clean_slab's_highest_atom_but_H_ang": [-0.03, 0.93, 0.56], "slab_bonds_parted": {"C–H": 1, "C–Si": 1}, "largest_move_of_a_slab_atom_but_H_ang": 1.83, "bader_charge_e": 0.05, "atoms'_Hirshfeld_moments_muB": [0.8, 0.2, 0.0], "moment_of_the_cell_muB": 1.0, "highest_filled_and_lowest_empty_level_on_the_mesh_from_the_vacuum_eV": [-4.53, -3.62], "distance_to_its_periodic_image_ang": 10.6, "atoms_from_its_middle_ang": ["Rh 0.92 0.83 -0.52", "Rh -1.23 0.64 0.44", "Rh 0.31 -1.47 0.07"], "nearest_slab_atoms_ang": ["H -1.43 -0.98 0.28", "C 2.02 -2.47 0.43", "C -2.95 1.34 -0.36", "H 1.59 2.79 -0.31", "Si 0.73 -1.27 -2.11", "O 2.10 -0.30 -2.17", "H -3.14 2.22 0.28", "H -3.67 0.56 -0.10", "H 2.36 -2.13 1.42", "H 1.74 -3.53 0.48", "H 2.83 -2.35 -0.29", "O -0.40 -0.41 -2.90", "H -2.42 -2.64 -0.45", "C 1.98 3.64 -0.93", "Si -2.91 1.82 -2.13"]}}, "lone_adatom": {"binding_against_the_free_atom_eV": {"r²SCAN+rVV10": 1.56, "PBEsol": 2.45, "rev-vdW-DF2": 1.71}, "in_r²SCAN+rVV10": {"each_atom's_nearest_in_the_slab_ang": ["H 1.77, H 1.94, O 2.28, C 2.30, C 2.54"], "heights_over_the_clean_slab's_highest_atom_but_H_ang": [-0.85], "largest_move_of_a_slab_atom_but_H_ang": 0.21, "bader_charge_e": 0.11, "atoms'_Hirshfeld_moments_muB": [0.8], "moment_of_the_cell_muB": 1.0, "highest_filled_and_lowest_empty_level_on_the_mesh_from_the_vacuum_eV": [-3.98, -2.23]}}, "free_atom's_unpaired_electrons": {"r²SCAN+rVV10": 3.0, "PBEsol": 3.0, "rev-vdW-DF2": 3.0, "HSE06+D3(BJ)": 3.0}, "bulk_metal_cohesive_energy_eV": {"r²SCAN+rVV10": 5.79, "PBEsol": 6.67, "rev-vdW-DF2": 6.11}, "clean_slab_in_r²SCAN+rVV10": {"band_edges_from_the_vacuum_on_a_2x2_mesh_through_Gamma_eV": [-7.33, -0.64]}, "other_runs": "Those of the lone adatom, the clean slab and the other references are in this pair's record of two atoms, and each smaller cluster's in its own.", "notes_on_the_results": {"doubts": ["The lone adatom lies 0.8 Å below the slab's highest atom but H, and so in the surface or a hollow of it.", "The lone adatom is only metastable. A separate search found one that stretches or opens a bond of the surface, and is more strongly bound by 0.28 eV in PBEsol (10% of its binding), 0.40 eV in rev-vdW-DF2 (19% of its binding) and 0.54 eV in r²SCAN+rVV10 (26% of its binding).", "With 2 and 3 Rh a reacted structure lies lower in r²SCAN+rVV10, so the intact ones that the energies use are only metastable.", "The program questioned the state or energy of the heaped cluster of 2 in HSE06+D3(BJ) (dispersion_reference_change)."]}, "run_times": ["relaxations with a learned potential, and not DFT, 4 runs (131 atoms): 1 to 11 s each on one shared H100.", "search for a cluster's structures on the learned potential PET-MAD-S v1.6.0 (131 atoms): 1,439 s on 8 vCPUs (AMD EPYC).", "search for a cluster's structures on the learned potential PET-OMat-S v1.0.0 (131 atoms): 1,297 s on 8 vCPUs (AMD EPYC).", "r²SCAN+rVV10 points of a first look at a cluster, in the DFT code, 7 runs (131 atoms): 189 to 1,423 s each on 8 vCPUs (AMD EPYC, AMD EPYC 9755, Intel Xeon).", "r²SCAN+rVV10 points of a first look at a cluster (first steps chosen on PET-MAD-S v1.6.0, corrected to them), in the DFT code, 5 runs (131 atoms): 291 to 742 s each on 8 vCPUs (AMD EPYC, AMD EPYC 9755, Intel Xeon).", "r²SCAN+rVV10 points of a first look at a cluster (first steps chosen on PET-OMat-S v1.0.0, corrected to them), in the DFT code, 9 runs (131 atoms): 258 to 752 s each on 8 vCPUs (AMD EPYC 9755, Intel Xeon).", "r²SCAN+rVV10 points that relax a cluster (first steps chosen on PET-OMat-S v1.0.0, corrected to them), in the DFT code, 2 runs (131 atoms): 311 to 382 s each on 8 vCPUs (AMD EPYC).", "r²SCAN+rVV10 points that relax a cluster (first steps chosen on PET-MAD-S v1.6.0, corrected to them), in the DFT code, 2 runs (131 atoms): 456 to 591 s each on 8 vCPUs (AMD EPYC, AMD EPYC 9755).", "r²SCAN+rVV10 points that relax a cluster, in the DFT code, 5 runs (131 atoms): 168 to 332 s each on 8 vCPUs (AMD EPYC, AMD EPYC 9755, Intel Xeon).", "r²SCAN+rVV10 points that relax a cluster, with the search for lower states (first steps chosen on PET-MAD-S v1.6.0, corrected to them), in the DFT code, 2 runs (131 atoms): 449 to 3,008 s each on 16 vCPUs (AMD EPYC, Intel Xeon).", "r²SCAN+rVV10 points that relax a cluster, with the search for lower states (first steps chosen on PET-OMat-S v1.0.0, corrected to them), in the DFT code (131 atoms): 592 s on 16 vCPUs (Intel Xeon 6975P-C).", "r²SCAN+rVV10 points that relax a cluster, with the search for lower states, in the DFT code, 2 runs (131 atoms): 910 to 2,080 s each on 16 vCPUs (Intel Xeon).", "PBEsol points that relax a cluster, with the search for lower states (first steps chosen on PET-OMat-S v1.0.0, corrected to them), in the DFT code (131 atoms): 263 s on 16 vCPUs (AMD EPYC).", "rev-vdW-DF2 points that relax a cluster, with the search for lower states (first steps chosen on PET-OMat-S v1.0.0, corrected to them), in the DFT code (131 atoms): 613 s on 16 vCPUs (Intel Xeon).", "r²SCAN+rVV10 single points of a cluster lifted off its slab, with the search for lower states, in the DFT code, 2 runs (3 atoms): 307 to 500 s each on 8 vCPUs (AMD EPYC, Intel Xeon).", "PBEsol points that relax a cluster, with the search for lower states, in the DFT code (131 atoms): 857 s on 16 vCPUs (Intel Xeon 6975P-C).", "rev-vdW-DF2 points that relax a cluster, with the search for lower states, in the DFT code (131 atoms): 763 s on 16 vCPUs (Intel Xeon)."]}